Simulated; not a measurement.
{"reaction": "TiI4 + SiH3N(CH3)2 → Ti(N(CH3)2)I3 + SiH3I", "what": "Exchange of ligands in the gas: I on Ti changes places with N(CH3)2 on the Si of SiH3N(CH3)2.", "about": "One reaction of two uncharged molecules in the gas. The first is a precursor for atomic layer or chemical vapour deposition, a fragment of one or the product of its earlier exchanges, and the other a co-reactant, etchant, by-product or radical that it may meet. Such reactions run where doses overlap, and are only analogues of those on a surface. The reaction was listed by rule, so the same pair may react faster in another way, and its molecules may never have been made. Each is taken as a monomer, though some, such as BH3 and many of Al's, dimerise. Formulas show which atoms are joined, and no multiple bonds.", "method": {"program": "PySCF 2.15.1, in Gaussian basis sets with density fitting. Elements beyond Kr have scalar-relativistic core potentials, and lighter ones no relativity.", "search": "The learned potential OrbMol-v2 searched each molecule's shapes, conformers and spins. It sought the path from random guesses with the bonds half made, and by drawing the free molecules together, and followed each saddle down on both sides. Isomers of one complex are taken to interconvert freely.", "structures": "The lowest few forms of each molecule and the lowest path's saddles were relaxed in ωB97X-D3(BJ), in def2-TZVP with def2-SVP on C and H. So were that path's intermediates, and the reactants' complex and the deepest one where the potential binds them by over 34 kJ/mol, in one whole spin. That functional also gave the harmonic vibrations (by finite differences), the dipoles, the Mayer bond orders and the Hirshfeld charges, whose free atoms are spherical, spin-restricted Hartree–Fock ones.", "energies": "Single points on those structures in def2-TZVPD, with no counterpoise correction. ωB97M-V is the main method, and each molecule has the spin that is lowest in it. Open shells are unrestricted, and so is a singlet saddle, pair's complex or molecule with a partly filled d shell, where ωB97X-D3(BJ) finds that lower. Those states were tested for stability only in that functional, from which the others start. The d⁰ molecules of Cr, Ru and Os were tested too, unless a doubt says otherwise, but are taken as open shells only where all four functionals prefer that by 8 kJ/mol or more, since exact exchange favours it. Other singlet molecules are restricted and untested. r²SCAN has no exact exchange, and usually puts barriers too low. Spin–orbit coupling is left out, but for the levels of free O, OH and halogen atoms, which are from separate first-order PBE0 runs in our DFT code.", "CCSD(T)": "On restricted Hartree–Fock orbitals with a frozen core, in def2-TZVPP, plus MP2's change on going to def2-QZVPP. It isn't extrapolated to a complete basis. Transition metals' outer s and p shells, and the d shells of Ga to Br and In to I, are correlated in these valence bases with no counterpoise correction, which overbinds their saddles and complexes (by up to 26 kJ/mol, or 39%, in a few tests in MP2).", "thermal_terms": "Ideal gases at 1 bar, of rigid rotors with unscaled harmonic vibrations, each in one conformer. The entropy of modes under about 100 cm⁻¹ is damped by Grimme's formula. All the methods share these terms.", "rates": "Transition-state theory from the free reactants over each saddle, with Eckart's tunnelling. That is in series with their meeting, as hard spheres 5 Å across, and with the products' parting, by detailed balance with such a meeting (or for a single product, with its falling apart at kT/h). They're forward rates, in the limit of high pressure, with any complex in a steady state. An error of 10 kJ/mol changes one eightfold at 300 °C. The shared entropies' error can be tenfold too, and isn't in the spread."}, "known_errors": ["Against measurements on small molecules, ωB97M-V missed three of our five marks. Its reaction enthalpies are off by 7 kJ/mol on average (8%) in 27 cases with no transition metal, which passed, and by 20 (24%) in 14 with one, which missed. Its 16 rates of abstraction are off threefold on average, which passed. Its 12 other rates are off twentyfold, and their changes between like cases by 106%, which missed. The worst are its only two of transition metals: Ti(NMe2)4 with NH3 is ten million times too slow, for no known reason, and Fe(CO)4 with H2, which changes spin, 20,000 times too fast. Its 20 activation energies are off by 7 kJ/mol (42%), which missed. In that order CCSD(T), which lacks that Ti case, is off by 6%, 16%, elevenfold, eightfold and 21%. Four more cases have no calculated rate. Nearly all the rates are of silanes and germanes, and none is of Mo, W, Ru, Rh or Ir, nor of an exchange between centres, a silylation, an addition to an oxo or a transfer of O.", "In 47 random cases with a rate, most of them small, a separate search from other random starts gave one over ten times higher in 1 (2%), by 300,000 times, and over ten times lower in 2.", "DFT refines only the potential's lowest saddle for a stage, unless that fails. "], "molecules": {"TiI4": {"spin": "singlet", "reacting_bonds": ["Ti–I 2.49 Å, order 1.33"], "dipole_D": 0.0, "symmetry_number": 12}, "SiH3N(CH3)2": {"spin": "singlet", "reacting_bonds": ["Si–N 1.72 Å, order 1.11"], "charges_e": ["Si +0.34"], "dipole_D": 1.06, "symmetry_number": 1}, "Ti(N(CH3)2)I3": {"spin": "singlet", "reacting_bonds": ["Ti–N 1.81 Å, order 1.28"], "dipole_D": 4.19, "symmetry_number": 1}, "SiH3I": {"spin": "singlet", "reacting_bonds": ["Si–I 2.42 Å, order 1.14"], "charges_e": ["Si +0.28"], "dipole_D": 1.18, "symmetry_number": 3}}, "reaction_enthalpy_at_298_K_kJ_mol": {"ωB97M-V": -15.9, "PBE0-D3(BJ)": -10.9, "r²SCAN-D4": -6.2, "CCSD(T)": -8.7, "range": "9.7 kJ/mol, 93% of their mean size", "signs": "agree"}, "of_which_zero_point_kJ_mol": -1.5, "reaction_entropy_at_298_K_J_mol_K": 10.7, "ωB97M-V_reaction_free_energy_at_1_bar_kJ_mol": {"100 °C": -19.9, "200 °C": -21.1, "300 °C": -22.3, "400 °C": -23.6}, "paths": [{"whole_spin": "singlet", "tries": 128, "path": "The lowest found. A lower one may exist.", "stages": [{"saddle_between": "the reactants' complex and the products' complex, by descents on the potential, whose saddle is like this one", "imaginary_mode_cm-1": "104i", "enthalpy_over_the_free_reactants_at_298_K_kJ_mol": {"ωB97M-V": 51.9, "PBE0-D3(BJ)": 43.5, "r²SCAN-D4": 64.3, "range": "20.8 kJ/mol, 39% of their mean size", "signs": "agree"}, "of_which_zero_point_kJ_mol": 6.6, "entropy_at_298_K_J_mol_K": -192.3, "parting": ["Ti–I 2.75 Å, order 0.70", "Si–N 2.04 Å, order 0.56"], "forming": ["Ti–N 2.06 Å, order 0.68", "Si–I 2.61 Å, order 0.72"], "charge_on_the_first_reactants_atoms_e": 0.01, "structure_Å": "Ti 0.00 0.00 0.00; I -1.48 1.12 1.67; I -1.43 -1.11 -1.82; I 0.52 -2.23 1.14; I 0.14 2.08 -1.79; C 2.78 0.04 -0.79; H 2.85 -1.04 -0.58; H 2.37 0.18 -1.80; H 3.79 0.47 -0.76; N 1.92 0.71 0.21; C 2.51 0.53 1.55; H 3.40 1.17 1.65; H 1.78 0.82 2.33; H 2.80 -0.52 1.71; Si 1.99 2.73 -0.06; H 1.90 4.11 -0.66; H 3.47 2.55 -0.13; H 1.41 2.94 1.28"}]}], "rates": {"°C": [100, 200, 300, 400], "log10_rate_constant_cm3_per_molecule_and_s": {"ωB97M-V": [-23.7, -22.0, -20.8, -20.0], "PBE0-D3(BJ)": [-22.6, -21.1, -20.1, -19.3], "r²SCAN-D4": [-25.5, -23.4, -22.0, -20.9], "range": [2.9, 2.3, 1.9, 1.6]}, "ωB97M-V_log10_chance_per_collision": [-14.2, -12.5, -11.4, -10.5], "ωB97M-V_limited_at_300_°C_by": "a saddle", "ωB97M-V_tunnelling_factor_at_the_highest_saddle": [1.0, 1.0, 1.0, 1.0]}, "notes_on_the_results": {"doubts": ["TiI4 didn't converge in PW6B95-D3(BJ)."]}, "run_times": ["search over shapes, conformers and spins, with the learned potential OrbMol-v2, 4 runs (5 to 13 atoms): 15 to 35 s each on 4 vCPUs (AMD EPYC).", "ωB97X-D3(BJ) relaxations and vibrations, and single points in four functionals, in PySCF, 2 runs (5 to 13 atoms): 1,523 to 1,682 s each on 8 vCPUs (Intel Xeon).", "ωB97X-D3(BJ) relaxations and vibrations, and single points in four functionals, in PySCF, 2 runs (5 to 13 atoms): 50 to 245 s each on 4 vCPUs (AMD EPYC).", "search for a reaction's path, with the learned potential OrbMol-v2, 2 runs (18 atoms): 288 to 493 s each on 16 vCPUs (AMD EPYC, Intel Xeon).", "ωB97X-D3(BJ) saddle search and vibrations, and single points in four functionals, in PySCF (18 atoms): 2,011 s on 16 vCPUs (AMD EPYC).", "CCSD(T) in a triple-zeta basis, and MP2 in that and a quadruple-zeta one, in PySCF (5 atoms): 2,501 s on 16 vCPUs (AMD EPYC).", "CCSD(T) in a triple-zeta basis, and MP2 in that and a quadruple-zeta one, in PySCF (13 atoms): 349 s on 8 vCPUs (AMD EPYC).", "CCSD(T) in a triple-zeta basis, and MP2 in that and a quadruple-zeta one, in PySCF (13 atoms): 4,997 s on 32 vCPUs (AMD EPYC).", "CCSD(T) in a triple-zeta basis, and MP2 in that and a quadruple-zeta one, in PySCF (5 atoms): 39 s on 4 vCPUs (AMD EPYC)."]}